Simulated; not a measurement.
{"material": "R-3m Sr₃P₂O₈(0001) on C2/c Ta₂O₅(100)", "family": "junctions of semiconductors and insulators", "design": {"substrate": "Ta2O5", "film": "Sr3P2O8", "fit": 1}, "method": "One abrupt interface between two stoichiometric slabs in vacuum, at 0 K, with the film strained to the substrate. Indices are on the axes of each space group's standard setting. Each crystal was relaxed beforehand in r²SCAN+rVV10 in VASP. The learned potential PET-MAD ranked its faces and endings, and with D3 chose the arrangement, and but for magnetic metals and some other magnets set the film's thinning and inner displacements and each slab's far face, which DFT holds as they are. r²SCAN+rVV10 in our DFT code (PAW, 480 eV, dipole correction) relaxed up to 6 Å on each side of the interface, and the same atoms of each slab alone, for up to three pairs of endings. The values are those of the pair with the highest work of separation less the cost of its two cuts, which is the potential's less what the bare slabs gain in DFT. Band edges are those of the unstrained bulk crystals in HSE06, plus any spin–orbit shift from r²SCAN in VASP, lined up by the atoms' potentials in each slab's middle, and followed to the interface along any field there.", "check_against_measurements": {"summary": "The valence offsets were compared with published measurements on 103 pairs, whatever face was measured, and the conduction offsets on 40, many of them derived from measured gaps. They were 0.91 and 0.93 eV off (root mean square). Half of the valence offsets were within 0.38 eV, but 19 missed by over 1 eV, and the worst by 3.9 eV. Sorted afterwards, those with a face that is said to be made neutral by a partly filled plane, or with a warning of a field, did no better than predicting no change, and those with a gap of over 6 eV were about 1.2 eV off. The work and the dipole are unchecked. About a fifth of the library was added after this comparison: most of its magnets, ordered alloys and semimetals, every crystal of over 24 atoms, and those with Pr, Nd or a noble gas.", "properties": {"valence offset": {"bar": "missed, with a mean error in a change of 0.92 eV, against a bar of 0.35 and 1.76 for predicting no change", "least_change_taken_as_resolved": "0.95 eV"}, "conduction offset": {"bar": "missed, with a mean error in a change of 0.70 eV, against a bar of 0.35 and 1.42 for predicting no change", "least_change_taken_as_resolved": "0.95 eV"}}}, "known_limit": "Our DFT code often warns that a k-mesh, which is shifted off Γ, lacks the crystal's symmetry. For 107 bulk crystals with that warning, the HSE06 gaps were within 0.1 eV of VASP's. Its effect on the slabs is untested.", "warnings": ["This is the B form of Ta₂O₅, which is made under pressure, and not the form of usual films.", "Nothing tests how far the two crystals would react in time, or whether this interface could be grown. Other faces, endings or oxygen contents can give very different values."], "substrate": {"formula": "Ta2O5", "space_group": "C2/c", "lattice_lengths_A": [12.798, 4.838, 5.511], "face": "(100)", "cells_in_the_ending": 1, "outer_planes_before_relaxing": "O₂, Ta₂ at 0.8 Å, O₂ at 1.2 Å, O₂ at 2.5 Å", "on_the_relaxed_bare_face": "each element's outermost atom lies at a depth of 0.0 Å for O and 0.8 Å for Ta", "hse06_gap_eV": 4.69, "r2scan_rvv10_gap_without_spin_orbit_coupling_eV": 3.68, "spin_orbit_coupling_included": true, "bare_ionisation_energy_eV": 8.87, "bare_electron_affinity_eV": 4.18}, "film": {"formula": "Sr3P2O8", "space_group": "R-3m", "lattice_lengths_A": [5.363, 5.363, 19.742], "face": "(0001)", "cells_in_the_ending": 1, "outer_planes_before_relaxing": "Sr, O₃ at 0.5 Å, P at 1.1 Å, SrO₂ at 2.5 Å", "on_the_relaxed_bare_face": "each element's outermost atom lies at a depth of 0.0 Å for Sr, 0.3 Å for O and 0.9 Å for P", "note": "The lattice lengths are the unstrained crystal's, and the bare levels the strained film's.", "hse06_gap_eV": 7.53, "r2scan_rvv10_gap_without_spin_orbit_coupling_eV": 6.48, "spin_orbit_coupling_included": true, "bare_ionisation_energy_eV": 5.5, "bare_electron_affinity_eV": -2.04}, "fit": "2 cells of Sr₃P₂O₈(0001) on 2 of Ta₂O₅(100), with [1-210] along [001], in 53.3 Å² and 162 atoms; the film is strained by +4.2% and +2.8% in the plane and −1.7% along its normal", "values": {"valence_offset_eV": 0.89, "conduction_offset_eV": 3.74, "work_of_separation_J_per_m2": 0.86, "shortest_distance_across_A": 2.09, "interface_dipole_eV": -2.48, "alignment": "staggered (type II), with the lower conduction edge in Ta₂O₅ and the higher valence edge in Sr₃P₂O₈"}, "standard_errors": {}, "definitions": {"valence_offset_eV": "The film's valence edge less the substrate's.", "conduction_offset_eV": "The film's conduction edge less the substrate's.", "work_of_separation_J_per_m2": "The energy to part the interface into two relaxed slabs, with the film still strained.", "shortest_distance_across_A": "The shortest distance between an atom of the substrate and one of the film.", "interface_dipole_eV": "How far joining raises the film's levels against the substrate's, from where a common vacuum level puts them."}, "search": ["the learned potential PET-MAD, with D3's dispersion, relaxed 32 placings, and has a work of separation of 0.86 J/m² for this one", "Ta₂O₅ ends, before relaxing and in one cell of its face, in O₂, Ta₂ at 0.8 Å, O₂ at 1.2 Å, O₂ at 2.5 Å", "Sr₃P₂O₈ ends, before relaxing and in one cell of its face, in Sr, O₃ at 0.5 Å, P at 1.1 Å, SrO₂ at 2.5 Å"], "other_endings": [], "bonding": "shortest distance across 2.09 Å (O–Ta, the film's atom first); contacts within 1.17 times their covalent radii and 0.7 Å of both atoms' shortest: O–Ta 3.8 per nm² at 2.09–2.71 Å, Sr–O 9.4 per nm² at 2.51–2.81 Å, Sr–Ta 1.9 per nm² at 3.25 Å", "structure": {"cell_A": [[0.0, 5.511, 0.0], [-9.676, 0.0, 0.0], [0.0, 0.0, 50.4]], "symbols": "O O Ta Ta O O O O O O Ta Ta O O O O Ta Ta O O O O O O Ta Ta O O O O Ta Ta O O O O O O Ta Ta O O O O Ta Ta O O O O O O Ta Ta O O O O Ta Ta O O O O O O Ta Ta O O O O Ta Ta O O O O O O Ta Ta O O Sr O O O P O Sr O P O O O Sr Sr O O O P O Sr O P O O O Sr Sr O O O P O Sr O P O O O Sr Sr O O O P O Sr O P O O O Sr Sr O O O P O Sr O P O O O Sr Sr O O O P O Sr O P O O O Sr", "substrate_atoms": 84, "positions_from_the_learned_potential_A": [[-4.7, 5.14, 6.61], [-0.15, 2.39, 6.61], [-3.76, 3.65, 7.42], [-1.08, 0.89, 7.42], [-2.57, 2.12, 7.42], [-2.28, 4.88, 7.42], [-0.5, 0.99, 9.21], [-4.35, 3.74, 9.21], [-2.14, 2.86, 10.55], [-2.7, 0.11, 10.55], [-1.19, 1.34, 10.95], [-3.64, 4.09, 10.95], [-0.35, 5.05, 11.76], [-4.49, 2.29, 11.76], [-2.07, 1.22, 12.86], [-2.77, 3.98, 12.86], [-1.23, 4.94, 13.68], [-3.61, 2.19, 13.68], [-0.27, 3.41, 14.07], [-4.56, 0.66, 14.07], [-2.88, 2.55, 15.41], [-1.96, 5.3, 15.41], [-4.56, 4.44, 16.76], [-0.27, 1.68, 16.76], [-3.61, 2.91, 17.14], [-1.23, 0.15, 17.14], [-2.77, 1.12, 17.96], [-2.07, 3.88, 17.96], [-4.51, 2.78, 19.07], [-0.34, 0.0, 19.07], [-3.63, 1.01, 19.91], [-1.16, 3.78, 20.04], [-2.68, 5.0, 20.26], [-2.15, 2.25, 20.23], [-0.72, 4.03, 21.86], [-4.13, 1.41, 21.74], [-2.26, 0.23, 23.62], [-2.57, 2.98, 23.94], [-1.04, 4.26, 23.84], [-3.74, 1.47, 23.59], [-9.59, 2.65, 24.25], [-4.77, 5.43, 24.16], [-9.54, 5.14, 6.61], [-4.99, 2.39, 6.61], [-8.6, 3.65, 7.42], [-5.92, 0.89, 7.42], [-7.41, 2.12, 7.42], [-7.12, 4.88, 7.42], [-5.33, 0.99, 9.21], [-9.18, 3.74, 9.21], [-6.98, 2.86, 10.55], [-7.54, 0.11, 10.55], [-6.03, 1.34, 10.95], [-8.48, 4.09, 10.95], [-5.19, 5.05, 11.76], [-9.33, 2.29, 11.76], [-6.91, 1.22, 12.86], [-7.6, 3.98, 12.86], [-6.07, 4.94, 13.68], [-8.44, 2.19, 13.68], [-5.11, 3.41, 14.07], [-9.4, 0.66, 14.07], [-7.72, 2.55, 15.41], [-6.8, 5.3, 15.41], [-9.4, 4.44, 16.76], [-5.11, 1.68, 16.76], [-8.44, 2.91, 17.14], [-6.07, 0.15, 17.14], [-7.6, 1.12, 17.96], [-6.91, 3.88, 17.96], [-9.31, 2.82, 19.09], [-5.19, 0.07, 19.07], [-8.47, 0.98, 19.78], [-6.05, 3.73, 19.81], [-7.55, 4.97, 20.29], [-6.96, 2.2, 20.3], [-5.2, 4.2, 21.47], [-9.4, 1.36, 21.42], [-7.02, 0.47, 23.13], [-7.5, 3.19, 22.92], [-5.99, 4.31, 23.15], [-8.57, 1.58, 23.06], [-5.15, 2.8, 24.03], [-9.3, 0.04, 24.06], [-2.04, 1.22, 43.79], [-9.4, 5.25, 43.42], [-9.38, 2.73, 43.44], [-1.9, 3.97, 43.4], [-0.43, 3.98, 42.9], [-2.07, 1.22, 41.53], [-8.51, 1.24, 41.53], [-0.41, 3.96, 41.36], [-2.06, 1.23, 40.0], [-7.63, 2.71, 39.5], [-7.63, 5.26, 39.51], [-0.58, 1.22, 39.52], [-0.44, 3.98, 38.97], [-8.49, 1.22, 37.49], [-1.32, 2.5, 36.93], [-1.31, 5.46, 36.93], [-8.36, 3.99, 36.92], [-6.88, 3.98, 36.42], [-8.51, 1.23, 35.1], [-0.44, 3.98, 34.99], [-6.87, 3.97, 34.89], [-8.5, 1.23, 33.57], [-9.23, 5.47, 33.05], [-9.24, 2.5, 33.06], [-7.03, 1.22, 33.06], [-6.9, 3.98, 32.5], [-0.43, 3.98, 31.01], [-7.74, 2.52, 30.58], [-7.75, 5.45, 30.62], [-0.25, 1.25, 30.4], [-8.42, 1.22, 30.04], [-0.74, 4.43, 28.45], [-2.25, 1.01, 28.49], [-8.13, 1.19, 28.55], [-0.43, 3.78, 27.1], [-0.76, 2.29, 27.09], [-1.3, 4.47, 25.95], [-8.63, 4.02, 26.75], [-8.35, 1.13, 26.27], [-6.88, 3.98, 43.79], [-4.56, 2.5, 43.42], [-4.54, 5.48, 43.44], [-6.74, 1.22, 43.4], [-5.27, 1.23, 42.9], [-6.9, 3.97, 41.53], [-3.67, 3.99, 41.53], [-5.24, 1.21, 41.36], [-6.89, 3.98, 40.0], [-2.79, 5.46, 39.5], [-2.79, 2.5, 39.51], [-5.42, 3.98, 39.52], [-5.28, 1.23, 38.97], [-3.65, 3.98, 37.49], [-6.16, 5.25, 36.93], [-6.14, 2.71, 36.93], [-3.52, 1.24, 36.92], [-2.04, 1.22, 36.42], [-3.67, 3.98, 35.1], [-5.28, 1.23, 34.99], [-2.03, 1.22, 34.89], [-3.66, 3.98, 33.57], [-4.39, 2.71, 33.05], [-4.4, 5.25, 33.06], [-2.19, 3.97, 33.06], [-2.06, 1.23, 32.5], [-5.27, 1.22, 31.01], [-2.91, 5.2, 30.56], [-2.89, 2.68, 30.46], [-5.11, 3.94, 30.48], [-3.64, 3.95, 29.97], [-4.89, 1.21, 28.62], [-6.85, 4.02, 28.52], [-3.64, 4.04, 28.45], [-5.2, 1.25, 27.11], [-5.97, 5.49, 26.71], [-6.03, 2.49, 26.76], [-3.83, 1.32, 26.33], [-3.93, 3.99, 26.03]], "relaxed_positions_A": [[-4.7, 5.14, 6.61], [-0.15, 2.39, 6.61], [-3.76, 3.65, 7.42], [-1.08, 0.89, 7.42], [-2.57, 2.12, 7.42], [-2.28, 4.88, 7.42], [-0.5, 0.99, 9.21], [-4.35, 3.74, 9.21], [-2.14, 2.86, 10.55], [-2.7, 0.11, 10.55], [-1.19, 1.34, 10.95], [-3.64, 4.09, 10.95], [-0.35, 5.05, 11.76], [-4.49, 2.29, 11.76], [-2.07, 1.22, 12.86], [-2.77, 3.98, 12.86], [-1.23, 4.94, 13.68], [-3.61, 2.19, 13.68], [-0.27, 3.41, 14.07], [-4.56, 0.66, 14.07], [-2.88, 2.55, 15.41], [-1.96, 5.3, 15.41], [-4.56, 4.44, 16.76], [-0.27, 1.68, 16.76], [-3.61, 2.91, 17.14], [-1.23, 0.15, 17.14], [-2.77, 1.12, 17.96], [-2.07, 3.88, 17.96], [-4.51, 2.79, 19.07], [-0.34, 0.01, 19.07], [-3.63, 1.03, 19.93], [-1.15, 3.79, 20.04], [-2.67, 5.01, 20.27], [-2.15, 2.26, 20.23], [-0.7, 4.03, 21.85], [-4.14, 1.41, 21.75], [-2.24, 0.25, 23.59], [-2.56, 2.99, 23.92], [-1.04, 4.27, 23.86], [-3.74, 1.48, 23.61], [-9.6, 2.65, 24.25], [-4.74, 5.42, 24.15], [-9.54, 5.14, 6.61], [-4.99, 2.39, 6.61], [-8.6, 3.65, 7.42], [-5.92, 0.89, 7.42], [-7.41, 2.12, 7.42], [-7.12, 4.88, 7.42], [-5.33, 0.99, 9.21], [-9.18, 3.74, 9.21], [-6.98, 2.86, 10.55], [-7.54, 0.11, 10.55], [-6.03, 1.34, 10.95], [-8.48, 4.09, 10.95], [-5.19, 5.05, 11.76], [-9.33, 2.29, 11.76], [-6.91, 1.22, 12.86], [-7.6, 3.98, 12.86], [-6.07, 4.94, 13.68], [-8.44, 2.19, 13.68], [-5.11, 3.41, 14.07], [-9.4, 0.66, 14.07], [-7.72, 2.55, 15.41], [-6.8, 5.3, 15.41], [-9.4, 4.44, 16.76], [-5.11, 1.68, 16.76], [-8.44, 2.91, 17.14], [-6.07, 0.15, 17.14], [-7.6, 1.12, 17.96], [-6.91, 3.88, 17.96], [-9.31, 2.83, 19.08], [-5.19, 0.07, 19.07], [-8.48, 0.99, 19.79], [-6.05, 3.75, 19.82], [-7.56, 4.98, 20.28], [-6.96, 2.22, 20.29], [-5.21, 4.2, 21.49], [-9.4, 1.37, 21.42], [-7.01, 0.47, 23.12], [-7.5, 3.19, 22.91], [-5.99, 4.31, 23.17], [-8.57, 1.58, 23.06], [-5.15, 2.8, 24.03], [-9.29, 0.04, 24.06], [-2.04, 1.22, 43.8], [-9.4, 5.26, 43.44], [-9.38, 2.73, 43.45], [-1.9, 3.97, 43.41], [-0.43, 3.98, 42.91], [-2.07, 1.22, 41.55], [-8.51, 1.24, 41.55], [-0.41, 3.96, 41.37], [-2.06, 1.23, 40.01], [-7.63, 2.71, 39.52], [-7.63, 5.26, 39.53], [-0.58, 1.23, 39.53], [-0.45, 3.99, 38.99], [-8.49, 1.23, 37.5], [-1.32, 2.5, 36.94], [-1.31, 5.47, 36.94], [-8.36, 3.99, 36.93], [-6.88, 3.98, 36.43], [-8.51, 1.23, 35.11], [-0.44, 3.98, 35.0], [-6.87, 3.98, 34.9], [-8.5, 1.23, 33.58], [-9.23, 5.47, 33.06], [-9.24, 2.5, 33.07], [-7.03, 1.22, 33.08], [-6.9, 3.99, 32.51], [-0.43, 3.98, 31.03], [-7.74, 2.52, 30.57], [-7.76, 5.45, 30.61], [-0.26, 1.27, 30.38], [-8.42, 1.23, 30.03], [-0.76, 4.44, 28.43], [-2.25, 1.03, 28.51], [-8.13, 1.18, 28.54], [-0.42, 3.78, 27.09], [-0.77, 2.3, 27.07], [-1.3, 4.46, 25.93], [-8.63, 4.03, 26.74], [-8.35, 1.15, 26.28], [-6.88, 3.98, 43.8], [-4.57, 2.5, 43.44], [-4.54, 5.49, 43.45], [-6.74, 1.22, 43.41], [-5.27, 1.23, 42.91], [-6.9, 3.97, 41.55], [-3.67, 3.99, 41.55], [-5.24, 1.21, 41.37], [-6.89, 3.98, 40.01], [-2.79, 5.47, 39.52], [-2.79, 2.5, 39.53], [-5.42, 3.98, 39.53], [-5.28, 1.23, 38.99], [-3.65, 3.98, 37.5], [-6.16, 5.25, 36.94], [-6.15, 2.71, 36.94], [-3.52, 1.24, 36.93], [-2.05, 1.23, 36.43], [-3.67, 3.99, 35.11], [-5.28, 1.23, 35.0], [-2.03, 1.22, 34.9], [-3.66, 3.98, 33.58], [-4.39, 2.71, 33.06], [-4.4, 5.26, 33.07], [-2.19, 3.97, 33.08], [-2.06, 1.23, 32.51], [-5.27, 1.23, 31.03], [-2.92, 5.2, 30.55], [-2.9, 2.68, 30.45], [-5.12, 3.94, 30.47], [-3.64, 3.95, 29.97], [-4.89, 1.21, 28.6], [-6.85, 4.03, 28.54], [-3.64, 4.03, 28.44], [-5.21, 1.26, 27.1], [-5.98, 5.5, 26.69], [-6.04, 2.5, 26.75], [-3.84, 1.33, 26.31], [-3.93, 3.99, 26.04]], "largest_force_eV_per_A": 0.034}, "run_times": ["structure search with the learned potential PET-MAD and D3 (162 atoms): 498 s on 16 vCPUs (AMD EPYC).", "r²SCAN+rVV10 potentials and edges of a bulk crystal in our DFT code, 2 runs (13 to 14 atoms): 6 to 9 s each on 16 vCPUs (AMD EPYC, Intel Xeon).", "HSE06 band edges of a bulk crystal in our DFT code, 2 runs (13 to 14 atoms): 10 to 11 s each on 16 vCPUs (AMD EPYC).", "r²SCAN+rVV10 relaxation of a slab in our DFT code, 3 runs (78 to 162 atoms): 54 to 506 s each on 16 vCPUs (AMD EPYC, Intel Xeon).", "r²SCAN+rVV10 single point of a slab in our DFT code, 3 runs (78 to 162 atoms): 29 to 120 s each on 16 vCPUs (AMD EPYC, Intel Xeon)."]}